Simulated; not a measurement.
{"formula": "Sn(AsO4)F", "space_group": "Pnma", "property": "elastic stiffness", "method": {"name": "r²SCAN, from the stresses under strains of about 1% with the atoms relaxed, at 0 K", "program": "dft", "known_error": "In our tests of r²SCAN on semiconductors and insulators without moments, the bulk modulus was typically 6% from the measured one (167 crystals), and the shear modulus 4%, mostly too high (57)."}, "notes": ["The constants are the independent ones, in Voigt's notation, with x along a and y in the plane of a and b.", "The first three moduli are a polycrystal's, as Hill's means of Reuss's and Voigt's bounds, and they give the sound speeds and the Debye temperature. The hydrostatic bulk modulus is a single crystal's, in the limit of zero pressure. The minimum conductivity is Cahill's estimate of what vibrations alone would carry in the same solid fully disordered, at high temperature, and isn't the crystal's.", "An elastically stable crystal can still have unstable vibrations.", "The values leave out spin–orbit coupling.", "The remaining notes are on the crystal's structure and ground state.", "The gap in r²SCAN is typically 20 to 30% too narrow, by our tests."], "caution": "Some of these results are doubtful; see the notes after them.", "values": {"bulk_modulus_GPa": 54.3, "shear_modulus_GPa": 32.9, "young_modulus_GPa": 82.1, "poisson_ratio": 0.25, "elastically_stable": true, "elastic_constants_GPa": {"C11": 162, "C12": 26.6, "C13": 22.4, "C22": 264, "C23": 33.6, "C33": 40.6, "C44": 12.5, "C55": 39.1, "C66": 27.5}, "density_g_per_cm3": 4.72, "hydrostatic_bulk_modulus_GPa": 38.4, "bulk_modulus_bounds_GPa": [38.4, 70.1], "shear_modulus_bounds_GPa": [24.4, 41.4], "universal_anisotropy_index": 4.3, "bulk_over_shear_modulus": 1.65, "young_moduli_along_x_y_z_GPa": [149, 236, 34.0], "linear_compressibilities_along_x_y_z_per_TPa": [2.97, 0.63, 22.5], "longitudinal_sound_speed_km_per_s": 4.56, "transverse_sound_speed_km_per_s": 2.64, "mean_sound_speed_km_per_s": 2.93, "debye_temperature_K": 363, "minimum_lattice_thermal_conductivity_W_per_m_K": 0.95}, "structure": {"cell": {"a": 7.867, "b": 6.596, "c": 7.503}, "sites": [["Sn", "4c", 0.1234, 0.25, 0.2479], ["As", "4c", 0.3732, 0.25, 0.8711], ["O", "4c", 0.0532, 0.25, 0.5062], ["O", "4c", 0.1934, 0.25, 0.9911], ["O", "8d", 0.1262, 0.5519, 0.2312], ["F", "4c", 0.3732, 0.25, 0.3324]], "relaxed_in": "r²SCAN", "starting_structure": "a guess, made by putting other elements into another crystal's structure, and relaxing or resizing it with learned potentials"}, "ground_state": {"method": "r²SCAN", "program": "dft", "energy_above_hull_meV_per_atom": 0, "magnetic_order": "none"}, "notes_on_the_results": {"notes": ["The crystal is so anisotropic that its polycrystal's moduli are only a rough guide."]}, "run_times": {"this_property": ["r²SCAN relaxation in a fixed cell for the elastic constants, 7 runs (28 atoms, 54 k-points): from 11 s (2 steps) to 27 s (6 steps) on 16 vCPUs (AMD EPYC), summing to 2.6 min."]}}